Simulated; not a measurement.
{"material": "Fm-3m MnS(100) on P6₃/mmc YCuO₂(10-10)", "family": "junctions of semiconductors and insulators", "design": {"substrate": "YCuO2", "film": "MnS", "fit": 1}, "method": "One abrupt interface between two stoichiometric slabs in vacuum, at 0 K, with the film strained to the substrate. Indices are on the axes of each space group's standard setting. Each crystal was relaxed beforehand in r²SCAN+rVV10 in VASP. The learned potential PET-MAD ranked its faces and endings, and with D3 chose the arrangement, and but for magnetic metals and some other magnets set the film's thinning and inner displacements and each slab's far face, which DFT holds as they are. r²SCAN+rVV10 in our DFT code (PAW, 480 eV, dipole correction) relaxed up to 6 Å on each side of the interface, and the same atoms of each slab alone, for up to three pairs of endings. The values are those of the pair with the highest work of separation less the cost of its two cuts, which is the potential's less what the bare slabs gain in DFT. Band edges are those of the unstrained bulk crystals in HSE06, plus any spin–orbit shift from r²SCAN in VASP, lined up by the atoms' potentials in each slab's middle, and followed to the interface along any field there.", "check_against_measurements": {"summary": "The valence offsets were compared with published measurements on 103 pairs, whatever face was measured, and the conduction offsets on 40, many of them derived from measured gaps. They were 0.91 and 0.93 eV off (root mean square). Half of the valence offsets were within 0.38 eV, but 19 missed by over 1 eV, and the worst by 3.9 eV. Sorted afterwards, those with a face that is said to be made neutral by a partly filled plane, or with a warning of a field, did no better than predicting no change, and those with a gap of over 6 eV were about 1.2 eV off. The work and the dipole are unchecked. About a fifth of the library was added after this comparison: most of its magnets, ordered alloys and semimetals, every crystal of over 24 atoms, and those with Pr, Nd or a noble gas.", "properties": {"valence offset": {"bar": "missed, with a mean error in a change of 0.92 eV, against a bar of 0.35 and 1.76 for predicting no change", "least_change_taken_as_resolved": "0.95 eV"}, "conduction offset": {"bar": "missed, with a mean error in a change of 0.70 eV, against a bar of 0.35 and 1.42 for predicting no change", "least_change_taken_as_resolved": "0.95 eV"}}}, "known_limit": "Our DFT code often warns that a k-mesh, which is shifted off Γ, lacks the crystal's symmetry. For 107 bulk crystals with that warning, the HSE06 gaps were within 0.1 eV of VASP's. Its effect on the slabs is untested.", "warnings": ["HSE06 can miss a magnet's gap by over 1 eV. It makes those of iron(III)'s and chromium(III)'s oxides too wide, and those of manganese(II)'s compounds too narrow.", "Nothing tests how far the two crystals would react in time, or whether this interface could be grown. Other faces, endings or oxygen contents can give very different values."], "substrate": {"formula": "YCuO2", "space_group": "P6_3/mmc", "lattice_lengths_A": [3.519, 3.519, 11.347], "face": "(10-10)", "cells_in_the_ending": 1, "outer_planes_before_relaxing": "CuO₂, Y₂ at 1.0 Å, CuO₂ at 2.0 Å", "on_the_relaxed_bare_face": "each element's outermost atom lies at a depth of 0.0 Å for O, 0.0 Å for Cu and 0.9 Å for Y", "hse06_gap_eV": 3.93, "r2scan_rvv10_gap_without_spin_orbit_coupling_eV": 2.94, "spin_orbit_coupling_included": true, "bare_ionisation_energy_eV": 5.76, "bare_electron_affinity_eV": 1.83}, "film": {"formula": "MnS", "space_group": "Fm-3m", "lattice_lengths_A": [5.145, 5.145, 5.145], "face": "(100)", "cells_in_the_ending": 1, "outer_planes_before_relaxing": "Mn₂S₂, Mn₂S₂ at 2.6 Å", "on_the_relaxed_bare_face": "each element's outermost atom lies at a depth of 0.0 Å for S and 0.2 Å for Mn", "space_group_note": "The group is that without the spins. The cell was relaxed in a magnetic order of lower symmetry.", "note": "The lattice lengths are the unstrained crystal's, and the bare levels the strained film's.", "hse06_gap_eV": 2.82, "r2scan_rvv10_gap_without_spin_orbit_coupling_eV": 1.64, "spin_orbit_coupling_included": false, "bare_ionisation_energy_eV": 5.33, "bare_electron_affinity_eV": 2.51}, "fit": "3 cells of MnS(100) on 2 of YCuO₂(10-10), with [01-1] along [1-210], in 79.9 Å² and 180 atoms; the film is strained by +3.7% and −3.1% in the plane and −0.1% along its normal", "values": {"valence_offset_eV": 0.92, "conduction_offset_eV": -0.19, "work_of_separation_J_per_m2": 1.34, "shortest_distance_across_A": 2.07, "interface_dipole_eV": 0.49, "alignment": "straddling (type I), with the lower conduction edge in MnS and the higher valence edge in MnS"}, "standard_errors": {}, "definitions": {"valence_offset_eV": "The film's valence edge less the substrate's.", "conduction_offset_eV": "The film's conduction edge less the substrate's.", "work_of_separation_J_per_m2": "The energy to part the interface into two relaxed slabs, with the film still strained.", "shortest_distance_across_A": "The shortest distance between an atom of the substrate and one of the film.", "interface_dipole_eV": "How far joining raises the film's levels against the substrate's, from where a common vacuum level puts them."}, "search": ["the learned potential PET-MAD, with D3's dispersion, relaxed 32 placings, and has a work of separation of 1.55 J/m² for this one", "YCuO₂ ends, before relaxing and in one cell of its face, in CuO₂, Y₂ at 1.0 Å, CuO₂ at 2.0 Å", "MnS ends, before relaxing and in one cell of its face, in Mn₂S₂, Mn₂S₂ at 2.6 Å", "the potential has no spin, and was given Mg in place of Mn"], "other_endings": [], "bonding": "shortest distance across 2.07 Å (Mn–O, the film's atom first); contacts within 1.17 times their covalent radii and 0.7 Å of both atoms' shortest: Mn–O 5.0 per nm² at 2.07 Å, S–Y 5.0 per nm² at 2.89 Å", "magnetism": ["bulk MnS is antiferromagnetic, with 4.3 µB on Mn, which came lowest from 3 collinear starts in VASP's r²SCAN before it was relaxed, by 76 meV for each magnetic atom; longer and non-collinear orders weren't tried, and the real crystal's may differ", "in our DFT code's spheres, which differ from VASP's, its magnetic atoms nearest the interface have 3.9 to 4.2 µB on Mn, against 4.3 µB on Mn at the bare face; inside the slab they have 4.3 µB on Mn", "MnS's cells are counted as magnetic ones, and its slab's moments needn't cancel", "with spins started as in the bulk, the joined cell has 0.0 µB, and its parts 0.0"], "moments_of_the_structures_atoms_bohr_magnetons": [-0.0, -0.0, -0.0, 0.0, 0.0, 0.0, -0.0, -0.0, 0.0, -0.0, -0.0, 0.0, 0.0, -0.0, -0.0, -0.0, 0.0, 0.0, 0.0, -0.0, -0.0, 0.0, 0.0, -0.0, -0.0, -0.0, -0.0, 0.0, 0.0, 0.0, 0.0, 0.0, 0.0, -0.0, -0.0, 0.0, 0.0, -0.0, 0.0, 0.0, -0.0, -0.0, -0.0, -0.0, -0.0, -0.01, -0.04, -0.04, -0.0, -0.0, -0.0, 0.0, 0.0, -0.0, -0.0, -0.0, 0.0, 0.0, -0.0, 0.0, 0.0, 0.0, -0.0, 0.0, 0.0, 0.0, 0.0, 0.0, 0.0, 0.0, 0.0, 0.0, 0.0, 0.0, 0.0, -0.0, -0.0, -0.0, -0.0, -0.0, -0.0, 0.0, 0.0, -0.0, -0.0, 0.0, -0.0, -0.0, 0.0, 0.0, 0.0, 0.0, 0.0, 0.01, 0.04, 0.04, 4.29, 0.03, -4.29, -0.03, 4.31, -0.01, -4.31, 0.01, 4.29, 0.0, -4.29, -0.0, 4.29, -0.0, -4.29, 0.0, 4.29, 0.0, -4.29, -0.0, 4.27, -0.01, -4.27, 0.01, 3.94, -0.02, -3.94, 0.02, 4.29, 0.03, -4.29, -0.03, 4.31, -0.01, -4.31, 0.01, 4.29, 0.0, -4.29, -0.0, 4.29, -0.0, -4.29, 0.0, 4.28, 0.0, -4.28, -0.0, 4.27, 0.01, -4.27, -0.01, 4.2, -0.02, -4.2, 0.02, 4.29, 0.03, -4.29, -0.03, 4.31, -0.01, -4.31, 0.01, 4.29, 0.0, -4.29, -0.0, 4.29, -0.0, -4.29, 0.0, 4.29, -0.0, -4.29, 0.0, 4.22, -0.01, -4.22, 0.01, 3.94, -0.02, -3.94, 0.02], "structure": {"cell_A": [[7.038, 0.0, 0.0], [0.0, 11.347, 0.0], [0.0, 0.0, 48.0]], "symbols": "Cu O O Y Y Cu O O Cu O O Y Y Cu O O Cu O O Y Y Cu O O Cu O O Y Y Cu O O Cu O O Y Y Cu O O Cu O O Y Y Cu O O Cu O O Y Y Cu O O Cu O O Y Y Cu O O Cu O O Y Y Cu O O Cu O O Y Y Cu O O Cu O O Y Y Cu O O Cu O O Y Y Cu O O Mn S Mn S Mn S Mn S Mn S Mn S Mn S Mn S Mn S Mn S Mn S Mn S Mn S Mn S Mn S Mn S Mn S Mn S Mn S Mn S Mn S Mn S Mn S Mn S Mn S Mn S Mn S Mn S Mn S Mn S Mn S Mn S Mn S Mn S Mn S Mn S Mn S Mn S Mn S Mn S Mn S Mn S", "substrate_atoms": 96, "positions_from_the_learned_potential_A": [[0.0, 2.83, 6.75], [0.0, 1.03, 6.72], [7.03, 4.64, 6.72], [1.76, 0.18, 7.64], [1.76, 5.49, 7.64], [3.52, 8.51, 8.71], [3.52, 10.32, 8.62], [3.52, 6.7, 8.62], [1.76, 2.84, 9.67], [1.76, 1.03, 9.68], [1.76, 4.65, 9.68], [0.0, 11.31, 10.66], [7.04, 5.71, 10.66], [1.76, 8.51, 11.68], [1.76, 10.32, 11.68], [1.76, 6.7, 11.68], [0.0, 2.84, 12.7], [0.0, 1.02, 12.7], [0.0, 4.65, 12.7], [1.76, 0.0, 13.71], [1.76, 5.67, 13.71], [3.52, 8.51, 14.73], [3.52, 10.32, 14.73], [3.52, 6.7, 14.73], [1.76, 2.84, 15.75], [1.76, 1.02, 15.75], [1.76, 4.65, 15.75], [0.0, 0.0, 16.76], [0.0, 5.67, 16.76], [1.76, 8.51, 17.78], [1.76, 10.32, 17.78], [1.76, 6.7, 17.78], [0.0, 2.84, 18.81], [0.0, 1.02, 18.8], [0.0, 4.65, 18.8], [1.76, 11.33, 19.81], [1.76, 5.69, 19.8], [3.52, 8.51, 20.93], [3.52, 10.32, 20.85], [3.52, 6.69, 20.85], [1.76, 2.83, 21.71], [1.76, 1.05, 21.81], [1.76, 4.62, 21.81], [7.04, 0.03, 22.85], [7.04, 5.65, 22.85], [1.77, 8.51, 23.36], [1.76, 10.32, 23.67], [1.76, 6.7, 23.67], [3.52, 2.83, 6.75], [3.52, 1.03, 6.72], [3.51, 4.64, 6.72], [5.28, 0.18, 7.64], [5.27, 5.49, 7.64], [0.0, 8.51, 8.71], [0.0, 10.32, 8.62], [7.04, 6.7, 8.62], [5.28, 2.84, 9.67], [5.28, 1.03, 9.68], [5.28, 4.65, 9.68], [3.52, 11.31, 10.66], [3.52, 5.71, 10.66], [5.28, 8.51, 11.68], [5.28, 10.32, 11.68], [5.28, 6.7, 11.68], [3.52, 2.84, 12.7], [3.52, 1.02, 12.7], [3.52, 4.65, 12.7], [5.28, 0.0, 13.71], [5.28, 5.67, 13.71], [7.04, 8.51, 14.73], [7.04, 10.32, 14.73], [7.04, 6.7, 14.73], [5.28, 2.84, 15.75], [5.28, 1.02, 15.75], [5.28, 4.65, 15.75], [3.52, 0.0, 16.76], [3.52, 5.67, 16.76], [5.28, 8.51, 17.78], [5.28, 10.32, 17.78], [5.28, 6.7, 17.78], [3.52, 2.83, 18.81], [3.52, 1.02, 18.8], [3.52, 4.65, 18.8], [5.28, 11.34, 19.8], [5.28, 5.68, 19.8], [7.04, 8.51, 20.93], [7.04, 10.32, 20.85], [7.03, 6.69, 20.85], [5.28, 2.83, 21.71], [5.28, 1.05, 21.81], [5.28, 4.62, 21.81], [3.52, 0.02, 22.85], [3.52, 5.64, 22.85], [5.28, 8.51, 23.35], [5.28, 10.32, 23.67], [5.28, 6.7, 23.67], [1.73, 10.4, 41.1], [3.5, 0.94, 41.28], [5.25, 10.4, 41.1], [7.01, 0.94, 41.28], [3.49, 0.95, 38.67], [5.25, 10.4, 38.59], [7.01, 0.95, 38.67], [1.73, 10.4, 38.59], [5.25, 10.4, 36.02], [7.01, 0.95, 36.02], [1.73, 10.4, 36.02], [3.49, 0.95, 36.02], [7.03, 0.95, 33.45], [1.75, 10.4, 33.45], [3.51, 0.95, 33.45], [5.27, 10.4, 33.45], [1.76, 10.4, 30.88], [3.52, 0.95, 30.88], [5.28, 10.4, 30.88], [0.0, 0.95, 30.88], [3.52, 0.93, 28.28], [5.28, 10.45, 28.29], [7.04, 0.93, 28.28], [1.76, 10.45, 28.29], [5.28, 10.33, 25.68], [0.0, 1.03, 25.55], [1.76, 10.33, 25.68], [3.52, 1.03, 25.55], [1.73, 2.84, 41.1], [3.5, 4.73, 41.28], [5.25, 2.84, 41.1], [7.01, 4.73, 41.28], [3.49, 4.73, 38.67], [5.25, 2.84, 38.59], [7.01, 4.73, 38.67], [1.73, 2.84, 38.59], [5.25, 2.84, 36.02], [7.01, 4.73, 36.02], [1.73, 2.84, 36.02], [3.49, 4.73, 36.02], [7.03, 4.73, 33.45], [1.75, 2.84, 33.45], [3.51, 4.73, 33.45], [5.27, 2.84, 33.45], [1.76, 2.84, 30.88], [3.52, 4.73, 30.88], [5.28, 2.84, 30.88], [0.0, 4.73, 30.88], [3.52, 4.75, 28.28], [5.28, 2.84, 28.29], [7.04, 4.75, 28.28], [1.76, 2.84, 28.29], [5.28, 2.84, 25.82], [0.0, 4.64, 25.55], [1.76, 2.84, 25.82], [3.52, 4.64, 25.55], [1.73, 6.62, 41.1], [3.5, 8.51, 41.28], [5.25, 6.62, 41.1], [7.01, 8.51, 41.28], [3.49, 8.51, 38.67], [5.25, 6.62, 38.59], [7.01, 8.51, 38.67], [1.73, 6.62, 38.59], [5.25, 6.62, 36.02], [7.01, 8.51, 36.02], [1.73, 6.62, 36.02], [3.49, 8.51, 36.02], [7.03, 8.51, 33.45], [1.75, 6.62, 33.45], [3.51, 8.51, 33.45], [5.27, 6.62, 33.45], [1.76, 6.62, 30.88], [3.52, 8.51, 30.88], [5.28, 6.62, 30.88], [0.0, 8.51, 30.88], [3.52, 8.51, 28.3], [5.28, 6.57, 28.29], [7.04, 8.51, 28.3], [1.76, 6.57, 28.29], [5.28, 6.69, 25.68], [7.04, 8.51, 25.85], [1.76, 6.69, 25.68], [3.52, 8.51, 25.85]], "relaxed_positions_A": [[0.0, 2.83, 6.75], [0.0, 1.03, 6.72], [7.03, 4.64, 6.72], [1.76, 0.18, 7.64], [1.76, 5.49, 7.64], [3.52, 8.51, 8.71], [3.52, 10.32, 8.62], [3.52, 6.7, 8.62], [1.76, 2.84, 9.67], [1.76, 1.03, 9.68], [1.76, 4.65, 9.68], [0.0, 11.31, 10.66], [7.04, 5.71, 10.66], [1.76, 8.51, 11.68], [1.76, 10.32, 11.68], [1.76, 6.7, 11.68], [0.0, 2.84, 12.7], [0.0, 1.02, 12.7], [0.0, 4.65, 12.7], [1.76, 0.0, 13.71], [1.76, 5.67, 13.71], [3.52, 8.51, 14.73], [3.52, 10.32, 14.73], [3.52, 6.7, 14.73], [1.76, 2.84, 15.75], [1.76, 1.02, 15.75], [1.76, 4.65, 15.75], [0.0, 0.0, 16.76], [0.0, 5.67, 16.76], [1.76, 8.51, 17.78], [1.76, 10.32, 17.78], [1.76, 6.7, 17.78], [0.0, 2.84, 18.81], [0.0, 1.03, 18.8], [0.0, 4.65, 18.8], [1.76, 11.33, 19.81], [1.76, 5.69, 19.81], [3.52, 8.51, 20.98], [3.52, 10.33, 20.85], [3.52, 6.69, 20.85], [1.76, 2.84, 21.74], [1.76, 1.05, 21.81], [1.76, 4.62, 21.81], [7.04, 0.03, 22.85], [7.04, 5.64, 22.84], [1.76, 8.51, 23.35], [1.76, 10.31, 23.66], [1.76, 6.7, 23.66], [3.52, 2.83, 6.75], [3.52, 1.03, 6.72], [3.51, 4.64, 6.72], [5.28, 0.18, 7.64], [5.27, 5.49, 7.64], [0.0, 8.51, 8.71], [0.0, 10.32, 8.62], [7.04, 6.7, 8.62], [5.28, 2.84, 9.67], [5.28, 1.03, 9.68], [5.28, 4.65, 9.68], [3.52, 11.31, 10.66], [3.52, 5.71, 10.66], [5.28, 8.51, 11.68], [5.28, 10.32, 11.68], [5.28, 6.7, 11.68], [3.52, 2.84, 12.7], [3.52, 1.02, 12.7], [3.52, 4.65, 12.7], [5.28, 0.0, 13.71], [5.28, 5.67, 13.71], [7.04, 8.51, 14.73], [7.04, 10.32, 14.73], [7.04, 6.7, 14.73], [5.28, 2.84, 15.75], [5.28, 1.02, 15.75], [5.28, 4.65, 15.75], [3.52, 0.0, 16.76], [3.52, 5.67, 16.76], [5.28, 8.51, 17.78], [5.28, 10.32, 17.78], [5.28, 6.7, 17.78], [3.52, 2.84, 18.81], [3.52, 1.03, 18.8], [3.52, 4.65, 18.8], [5.28, 11.33, 19.81], [5.28, 5.68, 19.81], [7.04, 8.51, 20.98], [7.04, 10.33, 20.85], [7.04, 6.69, 20.85], [5.28, 2.83, 21.74], [5.28, 1.05, 21.81], [5.28, 4.62, 21.81], [3.52, 0.03, 22.85], [3.52, 5.64, 22.84], [5.28, 8.51, 23.35], [5.28, 10.31, 23.66], [5.28, 6.7, 23.66], [1.7, 10.4, 41.06], [3.47, 0.94, 41.25], [5.22, 10.4, 41.07], [6.98, 0.94, 41.25], [3.46, 0.94, 38.64], [5.23, 10.4, 38.56], [6.98, 0.94, 38.64], [1.71, 10.4, 38.55], [5.22, 10.4, 35.99], [6.98, 0.94, 35.99], [1.71, 10.4, 35.99], [3.46, 0.94, 35.99], [7.0, 0.94, 33.42], [1.72, 10.4, 33.42], [3.48, 0.94, 33.42], [5.24, 10.4, 33.42], [1.74, 10.4, 30.85], [3.5, 0.94, 30.85], [5.25, 10.4, 30.85], [-0.02, 0.94, 30.85], [3.5, 0.93, 28.25], [5.26, 10.46, 28.28], [7.02, 0.93, 28.25], [1.74, 10.46, 28.28], [5.3, 10.33, 25.73], [0.01, 1.04, 25.56], [1.78, 10.33, 25.73], [3.53, 1.04, 25.56], [1.7, 2.84, 41.06], [3.47, 4.72, 41.25], [5.22, 2.84, 41.07], [6.98, 4.72, 41.25], [3.46, 4.73, 38.64], [5.23, 2.83, 38.56], [6.98, 4.73, 38.64], [1.71, 2.83, 38.55], [5.22, 2.84, 35.99], [6.98, 4.73, 35.99], [1.71, 2.84, 35.99], [3.46, 4.73, 35.99], [7.0, 4.73, 33.42], [1.72, 2.84, 33.42], [3.48, 4.73, 33.42], [5.24, 2.84, 33.42], [1.74, 2.84, 30.85], [3.5, 4.73, 30.85], [5.25, 2.84, 30.85], [-0.02, 4.73, 30.85], [3.5, 4.74, 28.25], [5.27, 2.84, 28.29], [7.02, 4.74, 28.25], [1.75, 2.84, 28.29], [5.3, 2.84, 25.83], [0.01, 4.63, 25.56], [1.78, 2.84, 25.83], [3.53, 4.63, 25.56], [1.7, 6.62, 41.06], [3.47, 8.51, 41.25], [5.22, 6.62, 41.07], [6.98, 8.51, 41.25], [3.46, 8.51, 38.64], [5.23, 6.62, 38.56], [6.98, 8.51, 38.64], [1.71, 6.62, 38.55], [5.22, 6.62, 35.99], [6.98, 8.51, 35.99], [1.71, 6.62, 35.99], [3.46, 8.51, 35.99], [7.0, 8.51, 33.42], [1.72, 6.62, 33.42], [3.48, 8.51, 33.42], [5.24, 6.62, 33.42], [1.74, 6.62, 30.85], [3.5, 8.51, 30.85], [5.25, 6.62, 30.85], [-0.02, 8.51, 30.85], [3.51, 8.51, 28.3], [5.26, 6.56, 28.28], [7.03, 8.51, 28.3], [1.74, 6.56, 28.28], [5.3, 6.69, 25.73], [7.04, 8.51, 25.86], [1.78, 6.69, 25.73], [3.53, 8.51, 25.86]], "largest_force_eV_per_A": 0.047}, "run_times": ["structure search with the learned potential PET-MAD and D3 (180 atoms): 210 s on 16 vCPUs (Intel Xeon).", "r²SCAN+rVV10 potentials and edges of a bulk crystal in our DFT code, 2 runs (4 to 8 atoms): 6 to 8 s each on 16 vCPUs (AMD EPYC).", "HSE06 band edges of a bulk crystal in our DFT code, 2 runs (4 to 8 atoms): 10 to 12 s each on 16 vCPUs (AMD EPYC, Intel Xeon).", "r²SCAN+rVV10 relaxation of a slab in our DFT code, 3 runs (84 to 180 atoms): 75 to 962 s each on 16 vCPUs (AMD EPYC, Intel Xeon).", "r²SCAN+rVV10 single point of a slab in our DFT code (180 atoms): 419 s on 60 vCPUs (Intel Xeon).", "r²SCAN+rVV10 single point of a slab in our DFT code, 2 runs (84 to 96 atoms): 61 to 84 s each on 16 vCPUs (Intel Xeon)."]}